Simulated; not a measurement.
{"material": "R-3m PtCoO₂(0001) on Pnma NdRhO₃(011)", "family": "metals on semiconductors and insulators", "design": {"substrate": "NdRhO3", "film": "PtCoO2", "fit": 1}, "method": "One abrupt interface between two stoichiometric slabs in vacuum, at 0 K, with the film strained to the substrate. Indices are on the axes of each space group's standard setting. Each crystal was relaxed beforehand in r²SCAN+rVV10 in VASP. The learned potential PET-MAD ranked its faces and endings, and with D3 chose the arrangement, and but for magnetic metals and some other magnets set the film's thinning and inner displacements and each slab's far face, which DFT holds as they are. r²SCAN+rVV10 in our DFT code (PAW, 480 eV, dipole correction) relaxed up to 6 Å on each side of the interface, and the same atoms of each slab alone, for up to three pairs of endings. The values are those of the pair with the highest work of separation less the cost of its two cuts, which is the potential's less what the bare slabs gain in DFT. Band edges are those of the unstrained bulk crystals in HSE06, plus any spin–orbit shift from r²SCAN in VASP, lined up by the atoms' potentials in each slab's middle, and followed to the interface along any field there.", "check_against_measurements": {"summary": "The barriers were compared with published measurements on 249 pairs, whatever face was measured and with a pair's two barriers related by its measured gap, and were 0.45 eV off for electrons and 0.53 for holes (root mean square), with the largest misses on wide gaps. Their differences between two substrates under one metal beat predicting none, though for electrons only narrowly without the gaps of over 5 eV, but those between two metals on one substrate didn't: they were 0.44 eV off against 0.38, though 70% of those measured at 0.2 eV or more had the right sign. The works were compared with those of 62 pairs, mostly from liquid drops on ceramics or glass and then raised by 28% (the median by which the solid metals' calculated surface energies exceed their liquids' measured surface tensions), and were 0.76 J/m² too high on average, most of all on nitrides, SiC and diamond, and their differences were worse than predicting none (1.04 against 0.54 J/m²). The dipole is unchecked. Where two metals' barriers were calculated to differ by 0.65 eV or more, the measured difference was typically a third of that, so a ranking of metals is the calculation's, and may not hold in real contacts. The 25 electron barriers that were calculated at 0.6 eV or less, with 1.5 eV or more for holes, were 0.5 eV too low on average. About a fifth of the library was added after this comparison: most of its magnets, ordered alloys and semimetals, every crystal of over 24 atoms, and those with Pr, Nd or a noble gas. Eleven electron barriers with those metals, seven of them Cr's, were then 0.77 eV off, or 0.43 without Cr on BN, which was 2.2 eV too low. Three more were stopped unfinished.", "properties": {"electron barrier": {"bar": "missed, with an error in a change of substrate of 0.63 eV, against a bar of 0.40 and 1.31 for predicting no change", "least_change_taken_as_resolved": "0.65 eV"}, "hole barrier": {"bar": "missed, with an error in a change of substrate of 0.80 eV, against a bar of 0.40 and 1.71 for predicting no change", "least_change_taken_as_resolved": "0.8 eV"}}, "failed": {"a barrier's change between two metals on one substrate": "an error of 0.44 eV, against a bar of 0.40 and 0.38 for predicting no change", "work of separation": "an error in a change of 1.04 J/m², against a bar of 0.45 and 0.54 for predicting no change"}}, "known_limit": "Against measurements of liquid metals on crystals with a gap, this method's works of separation did worse than predicting no change. They are those of ideal, clean faces, and can be many times the measured ones, above all on diamond, SiC and nitrides.", "warnings": ["The 4f electrons of Nd are held in the core, as for a trivalent atom, by pslibrary's PAW files with an added f projector that was set by agreement with VASP.", "In real NdRhO₃, 4f levels can lie inside this gap, which may then be narrower, and neither code has them.", "Nothing tests how far the two crystals would react in time, or whether this interface could be grown. Other faces, endings or oxygen contents can give very different values."], "caution": "Some of these results are doubtful; see the notes after them.", "substrate": {"formula": "NdRhO3", "space_group": "Pnma", "lattice_lengths_A": [5.823, 7.769, 5.342], "face": "(011)", "cells_in_the_ending": 1, "outer_planes_before_relaxing": "Rh, O₂ at 0.6 Å, Nd₂O₂ at 1.1 Å, O₂ at 1.6 Å (the cut goes through a plane of Rh₂, and leaves it partly filled, with Rh)", "on_the_relaxed_bare_face": "each element's outermost atom lies at a depth of 0.0 Å for Rh, 0.1 Å for O and 0.7 Å for Nd", "hse06_gap_eV": 2.26, "r2scan_rvv10_gap_without_spin_orbit_coupling_eV": 0.92, "spin_orbit_coupling_included": true, "bare_ionisation_energy_eV": 5.42, "bare_electron_affinity_eV": 3.16}, "film": {"formula": "PtCoO2", "space_group": "R-3m", "lattice_lengths_A": [2.815, 2.815, 17.819], "face": "(0001)", "cells_in_the_ending": 1, "outer_planes_before_relaxing": "Pt, O at 2.0 Å, Co at 3.0 Å", "on_the_relaxed_bare_face": "each element's outermost atom lies at a depth of 0.0 Å for Pt, 2.0 Å for O and 3.0 Å for Co", "note": "The lattice lengths are the unstrained crystal's, and the bare levels the strained film's.", "bare_work_function_eV": 5.25}, "fit": "8 cells of PtCoO₂(0001) on 1 of NdRhO₃(011), with [1-210] along [100], in 54.9 Å² and 164 atoms; the film is strained by +3.4% and −3.3% in the plane and +0.3% along its normal", "values": {"electron_barrier_eV": 1.25, "hole_barrier_eV": 1.01, "work_of_separation_J_per_m2": 3.69, "shortest_distance_across_A": 2.0, "interface_dipole_eV": 0.84}, "standard_errors": {"electron_barrier_eV": 0.2, "hole_barrier_eV": 0.2, "interface_dipole_eV": 0.2}, "definitions": {"electron_barrier_eV": "The substrate's conduction edge less the Fermi level.", "hole_barrier_eV": "The Fermi level less the substrate's valence edge.", "work_of_separation_J_per_m2": "The energy to part the interface into two relaxed slabs, with the film still strained.", "shortest_distance_across_A": "The shortest distance between an atom of the substrate and one of the film.", "interface_dipole_eV": "How far joining raises the film's levels against the substrate's, from where a common vacuum level puts them.", "standard_errors": "Rough allowances for tied endings, a field in a slab, charge in r²SCAN's bands or a semimetal's gap on the k-mesh. They aren't statistical, and leave out the method's own error."}, "search": ["the learned potential PET-MAD, with D3's dispersion, relaxed 96 placings of 6 pairs of endings, and has a work of separation of 3.38 J/m² for this one", "NdRhO₃ ends, before relaxing and in one cell of its face, in Rh, O₂ at 0.6 Å, Nd₂O₂ at 1.1 Å, O₂ at 1.6 Å (the cut goes through a plane of Rh₂, and leaves it partly filled, with Rh)", "PtCoO₂ ends, before relaxing and in one cell of its face, in Pt, O at 2.0 Å, Co at 3.0 Å", "the potential has no spin, and was given La in place of Nd"], "other_endings": ["in the same DFT with NdRhO₃ ending in another arrangement of the same planes, which ranks 0.41 J/m² behind: electron barrier 1.22 eV, hole barrier 1.04 eV, dipole +1.49 eV and work of separation 3.20 J/m², with a bare ionisation energy of 4.80 eV for NdRhO₃ and Pt–O nearest across (its joined cell's furthest atom, of O, moved 0.63 Å; less sure, for charge in r²SCAN's own bands and states deep in a bare slab's gap)", "in the same DFT with NdRhO₃ ending in O, Rh at 0.6 Å, O at 1.2 Å, Nd₂O₂ at 1.7 Å (the cut goes through a plane of O₂, and leaves it partly filled, with O), which ranks 0.72 J/m² behind: electron barrier 1.00 eV, hole barrier 1.26 eV, dipole +0.52 eV and work of separation 2.93 J/m², with a bare ionisation energy of 5.99 eV for NdRhO₃ and Pt–O nearest across (its joined cell's furthest atom, of O, moved 1.04 Å; less sure, for states deep in a bare slab's gap)"], "bonding": "shortest distance across 2.00 Å (Pt–O, the film's atom first); contacts within 1.17 times their covalent radii and 0.7 Å of both atoms' shortest: Pt–O 7.3 per nm² at 2.00–2.15 Å, Pt–Rh 5.5 per nm² at 2.43–2.58 Å, Pt–Nd 3.6 per nm² at 2.80–2.86 Å", "structure": {"cell_A": [[5.823, 0.0, 0.0], [0.0, 9.428, 0.0], [0.0, 0.0, 46.08]], "symbols": "Rh O O O O Nd Nd O O Rh Rh O O Nd Nd O O O O Rh Rh O O O O Nd Nd O O Rh Rh O O Nd Nd O O O O Rh Rh O O O O Nd Nd O O Rh Rh O O Nd Nd O O O O Rh Rh O O O O Nd Nd O O Rh Rh O O Nd Nd O O O O Rh Rh O O O O Nd Nd O O Rh Rh O O Nd Nd O O O O Rh O Co O Pt O Co O Pt O Co O Pt O Co O Pt O Co O Pt O Co O Pt O Co O Pt O Co O Pt O Co O Pt O Co O Pt O Co O Pt O Co O Pt O Co O Pt O Co O Pt O Co O Pt O Co O Pt", "substrate_atoms": 100, "positions_from_the_learned_potential_A": [[5.43, 3.61, 6.58], [2.62, 6.71, 7.05], [0.16, 1.8, 6.7], [4.69, 8.8, 7.28], [3.72, 4.24, 6.76], [0.4, 7.05, 7.23], [2.49, 1.97, 7.28], [1.61, 9.17, 7.62], [1.18, 4.16, 7.65], [2.81, 5.2, 8.24], [5.81, 0.58, 8.34], [4.01, 1.49, 8.95], [4.7, 6.08, 8.9], [5.44, 3.62, 9.48], [3.26, 8.24, 9.14], [1.24, 1.86, 9.46], [1.69, 6.45, 9.51], [3.06, 3.93, 9.9], [5.62, 8.71, 9.9], [5.78, 6.8, 10.55], [2.92, 2.05, 10.58], [2.75, 0.08, 11.19], [0.13, 4.9, 11.3], [4.7, 2.3, 11.6], [4.02, 7.01, 11.61], [0.45, 0.51, 11.81], [2.47, 5.22, 11.81], [1.77, 2.65, 12.22], [1.14, 7.37, 12.22], [2.91, 8.26, 12.8], [0.0, 3.55, 12.8], [4.05, 4.44, 13.38], [4.68, 9.16, 13.38], [5.38, 6.59, 13.79], [3.36, 1.87, 13.79], [1.14, 4.84, 13.96], [1.77, 0.13, 13.96], [3.11, 6.99, 14.38], [5.63, 2.28, 14.38], [0.0, 0.35, 15.0], [2.91, 5.06, 15.0], [2.72, 3.13, 15.62], [0.19, 7.84, 15.62], [4.68, 5.28, 16.04], [4.05, 0.57, 16.04], [0.45, 3.54, 16.21], [2.47, 8.25, 16.21], [1.77, 5.68, 16.62], [1.14, 0.97, 16.62], [2.91, 1.86, 17.2], [0.0, 6.58, 17.2], [4.05, 7.47, 17.78], [4.68, 2.76, 17.78], [5.38, 0.18, 18.19], [3.36, 4.9, 18.19], [1.14, 7.87, 18.36], [1.77, 3.15, 18.36], [3.11, 0.59, 18.78], [5.63, 5.31, 18.78], [0.0, 3.37, 19.4], [2.91, 8.09, 19.4], [2.72, 6.16, 20.02], [0.19, 1.44, 20.02], [4.68, 8.31, 20.45], [4.05, 3.6, 20.45], [0.45, 6.56, 20.61], [2.47, 1.85, 20.61], [1.77, 8.71, 21.02], [1.14, 3.99, 21.02], [2.91, 4.89, 21.6], [0.0, 0.17, 21.6], [4.05, 1.07, 22.18], [4.68, 5.78, 22.18], [5.41, 3.18, 22.62], [3.31, 8.03, 22.73], [1.14, 1.4, 22.81], [1.78, 6.18, 22.8], [3.06, 3.55, 23.13], [5.67, 8.4, 23.25], [5.82, 6.45, 23.83], [2.91, 1.64, 23.85], [2.75, 9.24, 24.74], [0.18, 4.5, 24.41], [4.68, 1.82, 24.89], [4.09, 6.78, 24.95], [0.4, 0.08, 25.33], [2.51, 4.93, 24.91], [1.79, 2.23, 25.44], [1.15, 7.1, 25.47], [2.92, 7.92, 26.36], [0.03, 3.18, 25.99], [4.19, 4.13, 26.4], [4.52, 8.7, 27.39], [5.41, 6.22, 27.04], [3.37, 1.44, 27.01], [1.14, 4.45, 26.98], [1.71, 9.06, 27.5], [2.98, 6.44, 27.7], [5.74, 1.85, 27.51], [2.92, 4.23, 27.92], [0.11, 8.45, 39.5], [4.47, 9.21, 38.63], [3.02, 0.54, 37.63], [3.01, 0.54, 35.66], [3.01, 0.55, 33.62], [0.1, 8.4, 32.66], [4.47, 9.13, 31.61], [4.47, 9.02, 29.51], [4.47, 1.38, 39.5], [3.02, 2.14, 38.63], [1.56, 2.89, 37.63], [1.56, 2.9, 35.66], [1.56, 2.87, 33.66], [4.47, 1.29, 32.64], [3.01, 2.04, 31.74], [2.91, 2.38, 29.71], [3.02, 8.45, 39.5], [1.56, 9.21, 38.63], [0.11, 0.54, 37.63], [0.1, 0.54, 35.66], [0.1, 0.56, 33.62], [3.01, 8.39, 32.63], [1.56, 9.13, 31.62], [1.63, 9.14, 29.54], [1.56, 1.38, 39.5], [0.11, 2.14, 38.63], [4.47, 2.89, 37.63], [4.47, 2.9, 35.66], [4.47, 2.87, 33.66], [1.55, 1.29, 32.65], [0.09, 2.06, 31.64], [0.03, 2.04, 29.52], [0.11, 3.73, 39.5], [4.47, 4.5, 38.63], [3.02, 5.25, 37.63], [3.01, 5.26, 35.66], [3.02, 5.26, 33.67], [0.1, 3.63, 32.73], [4.51, 4.42, 31.84], [4.51, 4.48, 29.77], [4.47, 6.09, 39.5], [3.02, 6.86, 38.63], [1.56, 7.61, 37.63], [1.56, 7.62, 35.66], [1.57, 7.66, 33.64], [4.47, 6.03, 32.73], [3.01, 6.77, 31.71], [2.97, 6.72, 29.69], [3.02, 3.73, 39.5], [1.56, 4.5, 38.63], [0.11, 5.25, 37.63], [0.1, 5.26, 35.66], [0.11, 5.26, 33.69], [3.02, 3.64, 32.72], [1.54, 4.42, 31.82], [1.32, 4.49, 29.79], [1.56, 6.09, 39.5], [0.11, 6.86, 38.63], [4.47, 7.61, 37.63], [4.47, 7.62, 35.66], [4.46, 7.66, 33.64], [1.56, 6.03, 32.73], [0.1, 6.77, 31.83], [0.14, 6.83, 29.73]], "relaxed_positions_A": [[5.43, 3.61, 6.58], [2.62, 6.71, 7.05], [0.16, 1.8, 6.7], [4.69, 8.8, 7.28], [3.72, 4.24, 6.76], [0.4, 7.05, 7.23], [2.49, 1.97, 7.28], [1.61, 9.17, 7.62], [1.18, 4.16, 7.65], [2.81, 5.2, 8.24], [5.81, 0.58, 8.34], [4.01, 1.49, 8.95], [4.7, 6.08, 8.9], [5.44, 3.62, 9.48], [3.26, 8.24, 9.14], [1.24, 1.86, 9.46], [1.69, 6.45, 9.51], [3.06, 3.93, 9.9], [5.62, 8.71, 9.9], [5.78, 6.8, 10.55], [2.92, 2.05, 10.58], [2.75, 0.08, 11.19], [0.13, 4.9, 11.3], [4.7, 2.3, 11.6], [4.02, 7.01, 11.61], [0.45, 0.51, 11.81], [2.47, 5.22, 11.81], [1.77, 2.65, 12.22], [1.14, 7.37, 12.22], [2.91, 8.26, 12.8], [0.0, 3.55, 12.8], [4.05, 4.44, 13.38], [4.68, 9.16, 13.38], [5.38, 6.59, 13.79], [3.36, 1.87, 13.79], [1.14, 4.84, 13.96], [1.77, 0.13, 13.96], [3.11, 6.99, 14.38], [5.63, 2.28, 14.38], [0.0, 0.35, 15.0], [2.91, 5.06, 15.0], [2.72, 3.13, 15.62], [0.19, 7.84, 15.62], [4.68, 5.28, 16.04], [4.05, 0.57, 16.04], [0.45, 3.54, 16.21], [2.47, 8.25, 16.21], [1.77, 5.68, 16.62], [1.14, 0.97, 16.62], [2.91, 1.86, 17.2], [0.0, 6.58, 17.2], [4.05, 7.47, 17.78], [4.68, 2.76, 17.78], [5.38, 0.18, 18.19], [3.36, 4.9, 18.19], [1.14, 7.87, 18.36], [1.77, 3.15, 18.36], [3.11, 0.59, 18.78], [5.63, 5.31, 18.78], [0.0, 3.37, 19.4], [2.91, 8.09, 19.4], [2.72, 6.16, 20.02], [0.19, 1.44, 20.02], [4.68, 8.31, 20.45], [4.05, 3.6, 20.45], [0.45, 6.56, 20.61], [2.47, 1.85, 20.61], [1.77, 8.71, 21.02], [1.14, 3.99, 21.02], [2.91, 4.89, 21.6], [0.0, 0.17, 21.6], [4.05, 1.07, 22.18], [4.68, 5.78, 22.18], [5.38, 3.15, 22.55], [3.35, 8.03, 22.67], [1.17, 1.46, 22.7], [1.77, 6.23, 22.73], [3.11, 3.53, 23.12], [5.64, 8.41, 23.26], [5.82, 6.45, 23.79], [2.89, 1.62, 23.8], [2.69, 9.21, 24.62], [0.22, 4.47, 24.28], [4.67, 1.76, 24.83], [4.07, 6.75, 24.87], [0.42, 0.07, 25.35], [2.5, 4.97, 24.79], [1.74, 2.16, 25.38], [1.13, 7.11, 25.43], [2.93, 7.92, 26.24], [0.02, 3.16, 25.85], [4.14, 4.11, 26.23], [4.55, 8.7, 27.22], [5.4, 6.13, 26.89], [3.39, 1.45, 26.87], [1.21, 4.46, 26.72], [1.78, 9.11, 27.38], [3.06, 6.44, 27.57], [5.71, 1.83, 27.38], [2.94, 4.27, 27.84], [0.11, 8.4, 39.37], [4.48, 9.17, 38.5], [3.03, 0.49, 37.5], [3.02, 0.5, 35.52], [3.02, 0.5, 33.49], [0.11, 8.35, 32.51], [4.48, 9.08, 31.46], [4.48, 8.97, 29.36], [4.48, 1.33, 39.37], [3.03, 2.1, 38.5], [1.57, 2.85, 37.5], [1.57, 2.85, 35.52], [1.57, 2.83, 33.53], [4.48, 1.24, 32.5], [3.02, 2.0, 31.61], [2.99, 2.35, 29.56], [3.03, 8.4, 39.37], [1.57, 9.17, 38.5], [0.12, 0.49, 37.5], [0.11, 0.5, 35.52], [0.11, 0.52, 33.49], [3.02, 8.34, 32.5], [1.57, 9.1, 31.48], [1.68, 9.13, 29.4], [1.57, 1.33, 39.37], [0.11, 2.1, 38.5], [4.48, 2.85, 37.5], [4.48, 2.85, 35.52], [4.47, 2.82, 33.53], [1.56, 1.25, 32.51], [0.1, 2.01, 31.5], [0.03, 1.99, 29.39], [0.11, 3.69, 39.37], [4.48, 4.45, 38.5], [3.03, 5.2, 37.5], [3.02, 5.21, 35.52], [3.02, 5.22, 33.54], [0.1, 3.59, 32.59], [4.5, 4.39, 31.69], [4.59, 4.47, 29.61], [4.48, 6.04, 39.37], [3.03, 6.81, 38.5], [1.57, 7.56, 37.5], [1.57, 7.57, 35.52], [1.57, 7.62, 33.51], [4.48, 5.99, 32.6], [3.01, 6.72, 31.58], [3.0, 6.68, 29.55], [3.03, 3.69, 39.37], [1.57, 4.45, 38.5], [0.12, 5.2, 37.5], [0.11, 5.21, 35.52], [0.11, 5.21, 33.56], [3.02, 3.6, 32.59], [1.54, 4.39, 31.69], [1.36, 4.4, 29.68], [1.57, 6.04, 39.37], [0.11, 6.81, 38.5], [4.48, 7.56, 37.5], [4.48, 7.57, 35.52], [4.47, 7.62, 33.51], [1.56, 5.99, 32.6], [0.1, 6.72, 31.68], [0.23, 6.84, 29.52]], "largest_force_eV_per_A": 0.078}, "notes_on_the_results": {"warnings": ["Alone, the slab of NdRhO₃ has states deep in its gap, as a face that isn't fully reconstructed does. Its bare levels, the dipole and the work may therefore be far from a real surface's, and so may the line-up where the crystals hardly bond.", "The Fermi level has reached r²SCAN's own valence band, whose carriers hold it back, so the barriers are less sure. The edges are read just behind the relaxed atoms."]}, "run_times": ["structure search with the learned potential PET-MAD and D3 (164 atoms): 1,030 s on 16 vCPUs (AMD EPYC).", "r²SCAN+rVV10 potentials and edges of a bulk crystal in our DFT code (20 atoms): 7 s on 16 vCPUs (AMD EPYC).", "HSE06 band edges of a bulk crystal in our DFT code (20 atoms): 101 s on 60 vCPUs (Intel Xeon).", "r²SCAN+rVV10 relaxation of a slab in our DFT code, 7 runs (64 to 164 atoms): 107 to 2,177 s each on 16 vCPUs (AMD EPYC, Intel Xeon).", "r²SCAN+rVV10 single point of a slab in our DFT code, 6 runs (64 to 164 atoms): 60 to 732 s each on 16 vCPUs (AMD EPYC, Intel Xeon).", "r²SCAN+rVV10 single point of a slab in our DFT code (164 atoms): 241 s on 60 vCPUs (AMD EPYC)."]}